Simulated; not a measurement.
{"formula": "Rb2RaCd2O4", "space_group": "C2/m", "property": "effective masses", "method": {"name": "r²SCAN without spin–orbit coupling or phonons, as the bare bands' conductivity masses, averaged over each edge's carriers at 300 K", "program": "The DFT code and BoltzTraP2 26.3.1"}, "notes": ["A carrier's mass is the harmonic mean over directions.", "The distance to the next band is the least at one k-point, among the states within 0.1 eV of the edge.", "Spin–orbit coupling on its heavy atoms can change the masses markedly.", "Coordinates of k are in the reciprocal axes of the conventional cell.", "The remaining notes are on the crystal's structure and ground state.", "Nearly all the compounds of Ra from which the hull is built are copies of like elements' compounds, so a missing competing phase is likelier than usual.", "The gap of an oxide of Zn, Cd, In or tetravalent Sn in r²SCAN is often half the real one."], "caution": "Some of these results are doubtful; see the notes after them.", "structure": {"cell": {"a": 13.142, "b": 3.951, "c": 9.651, "beta": 128.43}, "sites": [["Rb", "4i", 0.1752, 0, 0.7786], ["Ra", "2a", 0, 0, 0], ["Cd", "4i", 0.3686, 0, 0.623], ["O", "4i", 0.2214, 0, 0.3445], ["O", "4i", 0.4398, 0, 0.1409]], "relaxed_in": "r²SCAN", "starting_structure": "a guess, made by putting other elements into another crystal's structure, with its cell estimated from like compounds, by learned potentials and a fit to DFT's volumes"}, "values": {"electron_mass_mₑ": 0.42, "electron_masses_by_direction_mₑ": {"at 20° from the normal to the ab plane": 0.28, "along [10−1]": 0.54, "along b": 0.56}, "electron_density_of_states_mass_mₑ": 0.43, "effective_density_of_conduction_states_at_300_K_per_cm3": 7e+18, "conduction_bottom_at": "Γ", "distance_to_the_next_conduction_band_eV": 2.48, "hole_mass_mₑ": 3.7, "hole_masses_by_direction_mₑ": {"along b": 2.3, "at 11° from c": 4.2, "at 11° from the normal to the bc plane": 7.2}, "hole_density_of_states_mass_mₑ": 6.1, "effective_density_of_valence_states_at_300_K_per_cm3": 3.8e+20, "valence_top_at": "zone-boundary point k = (0.5, 0.5, 0)", "distance_to_the_next_valence_band_eV": 0.01}, "ground_state": {"method": "r²SCAN", "program": "dft", "energy_above_hull_meV_per_atom": 12, "magnetic_order": "none"}, "notes_on_the_results": {"on_the_method": {"known_error": "We have no test on bands as narrow as its holes', whose masses depend strongly on the functional, and whose real carriers often hop as small polarons, while in our tests the electrons' masses of 12 semiconductors were 8% off HSE06's."}}, "run_times": {"this_property": ["r²SCAN single point with band energies (9 atoms, 48 k-points, bands at 88 k-points): 28 s on 4 vCPUs (Intel Xeon).", "r²SCAN single point with band energies, 4 runs (9 atoms, 48 k-points): from 17 s (bands at 320 k-points) to 36 s (bands at 299 k-points) on 16 vCPUs (Intel Xeon), summing to 92 s.", "BoltzTraP2, band interpolation and Boltzmann transport (9 atoms, 5 bands, 614 irreducible k-points): 7 s on 4 vCPUs (AMD EPYC).", "Together these used 27 vCPU-minutes."]}}